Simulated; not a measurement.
{"formula": "Na3Ca2SbO6", "space_group": "Fddd", "property": "effective masses", "method": {"name": "r²SCAN without spin–orbit coupling or phonons, as the bare bands' conductivity masses, averaged over each edge's carriers at 300 K", "program": "The DFT code and BoltzTraP2 26.3.1", "known_error": "We have no test on bands as narrow as its holes', whose masses depend strongly on the functional, and whose real carriers often hop as small polarons, while in our tests the electrons' masses of 12 semiconductors were 8% off HSE06's."}, "notes": ["A carrier's mass is the harmonic mean over directions.", "The distance to the next band is the least at one k-point, among the states within 0.1 eV of the edge.", "Coordinates of k are in the reciprocal axes of the conventional cell.", "The remaining notes are on the crystal's structure and ground state.", "The gap in r²SCAN is typically 20 to 30% too narrow, by our tests."], "caution": "The crystal's structure or ground state is in some doubt; see the notes after the results.", "structure": {"origin_choice": 2, "cell": {"a": 6.603, "b": 9.487, "c": 19.638}, "sites": [["Na", "8a", 0.125, 0.125, 0.125], ["Na", "16g", 0.125, 0.125, 0.2886], ["Ca", "16g", 0.125, 0.125, 0.4555], ["Sb", "8b", 0.125, 0.125, 0.625], ["O", "16f", 0.125, 0.4124, 0.125], ["O", "32h", 0.0916, 0.3726, 0.8013]], "relaxed_in": "r²SCAN", "starting_structure": "a guess, made by putting other elements into another crystal's structure, and relaxing or resizing it with learned potentials"}, "values": {"electron_mass_mₑ": 0.44, "electron_masses_by_direction_mₑ": {"along a": 0.42, "along c": 0.45, "along b": 0.46}, "electron_density_of_states_mass_mₑ": 0.43, "effective_density_of_conduction_states_at_300_K_per_cm3": 7.2e+18, "conduction_bottom_at": "Γ", "distance_to_the_next_conduction_band_eV": 1.28, "hole_mass_mₑ": 4.0, "hole_masses_by_direction_mₑ": {"along c": 2.8, "along a": 3.5, "along b": 10}, "hole_density_of_states_mass_mₑ": 6.7, "effective_density_of_valence_states_at_300_K_per_cm3": 4.3e+20, "valence_top_at": "zone-boundary point k = (0, 1, 1)", "distance_to_the_next_valence_band_eV": 0.0}, "ground_state": {"method": "r²SCAN", "program": "dft", "energy_above_hull_meV_per_atom": 0, "magnetic_order": "none"}, "notes_on_the_results": {"notes": ["Two bands meet at the valence top, to within 5 meV.", "The remaining notes are on the crystal's structure and ground state.", "Learned potentials relaxed some other structures of this formula and put them higher, and DFT didn't calculate them, so one may still be lower."]}, "run_times": {"this_property": ["r²SCAN single point with band energies, 5 runs (24 atoms, 32 k-points): from 22 s (bands at 128 k-points) to 51 s (bands at 320 k-points) on 16 vCPUs (Intel Xeon), summing to 3.0 min.", "r²SCAN single point with band energies (24 atoms, 32 k-points, bands at 21 k-points): 41 s on 4 vCPUs (Intel Xeon).", "BoltzTraP2, band interpolation and Boltzmann transport (24 atoms, 9 bands, 372 irreducible k-points): 19 s on 4 vCPUs (AMD EPYC).", "Together these used 53 vCPU-minutes."]}}